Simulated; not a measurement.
{"formula": "IrAu8", "space_group": "I4/mmm", "property": "Bader charges", "method": {"name": "r²SCAN, with Bader's analysis of the density", "program": "our DFT code", "known_error": "In our tests on over 100 crystals, our DFT code's and VASP's mean charges of an element differed by 0.01 e in the median, and by about 0.3 e at most, in perchlorates, where our DFT code's match a calculation with all the electrons."}, "notes": ["A Bader charge is not an oxidation state: in a salt it's usually smaller, and in an alloy it also counts how the atoms share the space.", "Our own script averages the atoms' charges, and gives any maximum of the density on a bond between two like atoms of a non-metal or metalloid to those atoms.", "Electrons between the atoms, as in an electride, count as an atom's unless the density has a maximum there.", "The values leave out spin–orbit coupling."], "structure": {"cell": {"a": 8.685, "c": 4.083}, "sites": [["Ir", "2a", 0, 0, 0], ["Au", "8h", 0.336, 0.336, 0], ["Au", "8i", 0.3306, 0, 0]], "relaxed_in": "r²SCAN", "starting_structure": "a guess, made by putting other elements into a known structure and scaling its cell"}, "values": {"mean_charges_e": {"Ir": 0.0, "Au": 0.0}, "mean_basin_volumes_Å3": {"Ir": 17.1, "Au": 17.1}}, "ground_state": {"method": "r²SCAN", "program": "our DFT code", "energy_above_hull_meV_per_atom": 162, "magnetic_order": "none"}, "run_times": {"this_property": ["Our DFT code, r²SCAN single point with Bader charges (9 atoms, 648 k-points): 31 s on 4 vCPUs (Intel Xeon)."]}}